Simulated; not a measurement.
{"series": "Thermal ALD on TiSi(210) with SiHCl3 and then H2", "what_changes": "the metal's precursor", "about": "These values are gathered from the members' own records, and the series may have further members that aren't given here. A pair of members is compared in the methods that have both. The methods disagree on it if two put it in opposite orders, each by more than any stated margin, and it's otherwise too close to tell if one is within that margin. Signs are counted likewise. A percentage is null where the mean size is within the margin. Agreement between methods doesn't show that they're right.", "quantities": [{"quantity": "the lowest temperature at which the film grows, limited or not, in K", "methods_and_checks": ["Our own mean-field simulations of thermal ALD on one face of the film, every 25 °C from 50 to 650 °C, with rate constants from plane-wave DFT: rev-vdW-DF2's structures and vibrations, and each functional's single points. Doses are 10 Pa of the precursor for 2 s and 100 Pa of each co-reactant for 10 s. optB88-vdW is close kin to rev-vdW-DF2, and RPBE has no dispersion, which can give a molecule a false barrier to landing. The model has only the film's own surface and buries free carbon only where a quantity says so, so it can miss the decomposition that ends a real window. It assumes that by-products never return, so that an uphill cycle can run, that a dose of Si or B limits itself, and that just one layer of a compound film can react in a cycle, and mixes freely. It also assumes that H and a co-reactant's own species don't crowd the precursor's, though in DFT's layers they do. Many windows rest on that, so a note gives rev-vdW-DF2's value with shared crowding where it differs. Each cycle has its own list of steps, whose choice can change a carbon-bearing precursor's growth hundreds of times, and decide whether there is any. A full layer can jam, since a step's products need their whole size in it, which can give a false lack of growth. Growth can be very sensitive to those sizes: making one residue 7% smaller cut one cycle's a hundredfold, and giving fragments that differ only in H their own sizes, in place of one, moved some onsets by over 200 K, in several functionals alike. Growth counts as the film's where it's near its composition, the precursor doesn't go on depositing with its residues, and no one foreign solid stays favoured, with over one atom a nm² of its foreign elements on the face, through all the doses (in unlimited growth, the precursor's) of the last cycle, or of most of the last ones where they swing. One usually is after some dose, so a real film may be impure. Growth doesn't count as self-limited where a longer dose of the precursor, or of a co-reactant with Al or Zn, was found to raise the deposit steeply, to several layers. All four functionals put every checked deposition from a halide, a carbonyl or RuO4 too far uphill, by about half of its enthalpy's mean size, so a lack of growth, or etching, may be false even where they agree. This model missed our pass mark against published processes (70% of each outcome right, and temperatures within 50 K, better than guessing their median and 75% in order). So did an earlier version, whose cases guided its changes. It ran at its own doses, on flat faces, and is fitted to no case, but wasn't built blind to any. Growth counted, self-limited or not, at any temperature that the paper tried, unless one foreign solid stayed favoured. The figures are rev-vdW-DF2's. Its new cases are too few for a pass. Of 6 processes that grew the metal, it grew it in 3, but all of those are just old cases with one more dose. In 6 that grew an oxide or a nitride, it grew no metal, but nothing else either. For 7 precursors, its temperatures of decomposition were a mean 219 K from the published ones (42% of the absolute temperature; +162 K with its sign), or 120 K (23%; +40 K) if their carbon can become graphite, against 85 K for guessing their median. Many of the published ones are only upper bounds, and one is disputed. On the old cases, which are no test of the changes, it grew the metal in 19 of the 24 that did (RPBE in 4, and rev-vdW-DF2 in 2 if every adsorbate crowds every other), and wrongly in 3 of the 11 that didn't. It was off by 78 K (16%; +58 K) in 18 lowest reported temperatures of growth, against 47 K for guessing, and by 267 K (50%; +255 K) in 8 of decomposition, or 126 K (24%; +37 K) with graphite, against 86 K. Temperatures outside 50 to 650 °C count as those ends, and without graphite 9 of the 15 precursors didn't decompose below 650 °C. Most of the processes that grew the metal burn the ligands of Ru, Rh or Ir, and none confirms the model's growth from a chloride, or of a silicide or an aluminide. The model also missed our pass mark on published processes for Co, Cu, Ni, Pt, W and four nitrides, with no silicide or aluminide among them. They were listed beforehand, but the model was then changed after runs on closely related cycles, and a few weren't calculated. In rev-vdW-DF2 it grew the metal in 13 of 15 that did (7 if every adsorbate crowds every other, and 4 in RPBE), though two of those were only a Cu precursor's own decomposition. The count stayed at 13 until more of nitrogen's steps were added, which made it 14, but that came after these results had been seen, so the gain is no test. It grew the metal in just 2 of 12 more that had been set aside as poorer tests. It grew a conducting nitride in 2 of 10 that did, and only from 450 °C. Of 28 that gave an oxide, another nitride or nothing, it wrongly grew the conductor in 11 (4 with that crowding), and nothing in 14. With O₂ or O₃ as the only co-reactant, all 12 processes of Co, Cu, Ni and W really gave oxides, but it gave the metal in 7. It was off by a mean 122 K (23% of the absolute temperature; +89 K with its sign) in 11 lowest reported temperatures of growth, most of all on the nitrides, against 79 K for guessing their median. In 11 temperatures of decomposition, many only bounds and none on Cu or Ni, it was off by 264 K (51%; +264 K), or 135 K (26%; +84 K) with graphite, against 66 K. Those figures count as 650 °C the 2 that didn't grow below that, and the 7 that didn't decompose (1 with graphite)."], "members": [{"member": "Ti(C6H6)2", "note": "None up to 923 K in rev-vdW-DF2, optB88-vdW and RPBE. The cycles already deposit from 648 K in r²SCAN+rVV10 (solid TiC), and only the favouring of that solid keeps this from counting. How much of it would form wasn't calculated. The precursor's carbon has no sink in the model's main runs, so any that stays shuts the face, and limits the growth by assumption. A lack of deposition by the precursor alone, or a window's upper end, is therefore no sign that it's stable. In the other limit, if its carbon can also become graphite with no barrier, which may be too easy, the precursor alone first goes on depositing at 425 °C in rev-vdW-DF2. Only bare C atoms and chains become graphite, so any other fragments can jam the face, and delay that by over 100 K. Up to 400 °C the film is etched as TiCl4 in only some functionals (300 to 400 °C in rev-vdW-DF2; 275 to 400 °C in optB88-vdW; 350 to 400 °C in RPBE), so that may be their error.", "r²SCAN+rVV10": 723.0}, {"member": "Ti(CH3)2Cp2", "note": "None up to 923 K in rev-vdW-DF2, r²SCAN+rVV10, optB88-vdW and RPBE. The cycles already deposit from 598 K in r²SCAN+rVV10 (solid TiC), and only the favouring of that solid keeps this from counting. How much of it would form wasn't calculated. Any metal from the precursor by itself grows at this compound face's rates, though it would soon cover the face, so such growth may be false. The precursor's carbon has no sink in the model's main runs, so any that stays shuts the face, and limits the growth by assumption. A lack of deposition by the precursor alone, or a window's upper end, is therefore no sign that it's stable. In the other limit, if its carbon can also become graphite with no barrier, which may be too easy, the precursor alone first goes on depositing at 325 °C in rev-vdW-DF2. Only bare C atoms and chains become graphite, so any other fragments can jam the face, and delay that by over 100 K. At 375 to 400 °C in rev-vdW-DF2; 375 to 400 °C in r²SCAN+rVV10 the cycles don't settle, but swing, and their mean is given. Such swings need the model's uniform layer, and may not be real. Up to 400 °C the film is etched as TiCl4 in only some functionals (300 to 400 °C in rev-vdW-DF2; 275 to 400 °C in optB88-vdW; 350 to 400 °C in RPBE), so that may be their error."}, {"member": "Ti(N(CH3)2)3Cp", "note": "None up to 923 K in rev-vdW-DF2, r²SCAN+rVV10, optB88-vdW and RPBE. The precursor's carbon has no sink in the model's main runs, so any that stays shuts the face, and limits the growth by assumption. A lack of deposition by the precursor alone, or a window's upper end, is therefore no sign that it's stable. In the other limit, if its carbon can also become graphite with no barrier, which may be too easy, the precursor alone first goes on depositing at 400 °C in rev-vdW-DF2. Only bare C atoms and chains become graphite, so any other fragments can jam the face, and delay that by over 100 K. Up to 400 °C the film is etched as TiCl4 in only some functionals (300 to 400 °C in rev-vdW-DF2; 275 to 400 °C in optB88-vdW; 350 to 400 °C in RPBE), so that may be their error."}, {"member": "Ti(N(CH3)2)4", "note": "None up to 923 K in rev-vdW-DF2, r²SCAN+rVV10, optB88-vdW and RPBE. The cycles already deposit from 473 K in rev-vdW-DF2 (solid TiN), 498 K in r²SCAN+rVV10 (solid TiN) and 473 K in optB88-vdW (solid TiN), and only the favouring of that solid keeps this from counting. How much of it would form wasn't calculated. Any metal from the precursor by itself grows at this compound face's rates, though it would soon cover the face, so such growth may be false. The precursor's carbon has no sink in the model's main runs, so any that stays shuts the face, and limits the growth by assumption. A lack of deposition by the precursor alone, or a window's upper end, is therefore no sign that it's stable. In the other limit, if its carbon can also become graphite with no barrier, which may be too easy, the precursor alone first goes on depositing at 200 °C in rev-vdW-DF2. Only bare C atoms and chains become graphite, so any other fragments can jam the face, and delay that by over 100 K. Up to 400 °C the film is etched as TiCl4 in only some functionals (400 °C in rev-vdW-DF2; 325 to 400 °C in optB88-vdW; 350 to 400 °C in RPBE), so that may be their error. Near or below the simulated amounts of N*, DFT's layers rebuild the face or react, so their saturation is unsure, and a real face may go on reacting."}, {"member": "TiBr4", "note": "None up to 923 K in rev-vdW-DF2, r²SCAN+rVV10, optB88-vdW and RPBE. "}, {"member": "TiCl4", "note": "None up to 923 K in rev-vdW-DF2, r²SCAN+rVV10, optB88-vdW and RPBE. Up to 400 °C the film is etched as TiCl3 in only some functionals (350 to 400 °C in RPBE), so that may be their error. In rev-vdW-DF2 at 250 to 400 °C a dose converts or removes nearly all of the main solid in the one layer within reach, so with a deeper reach it might go on."}, {"member": "TiCpCl3", "note": "None up to 923 K in rev-vdW-DF2, optB88-vdW and RPBE. The cycles already deposit from 648 K in r²SCAN+rVV10 (solid TiC), and only the favouring of that solid keeps this from counting. How much of it would form wasn't calculated. The precursor's carbon has no sink in the model's main runs, so any that stays shuts the face, and limits the growth by assumption. A lack of deposition by the precursor alone, or a window's upper end, is therefore no sign that it's stable. In the other limit, if its carbon can also become graphite with no barrier, which may be too easy, the precursor alone first goes on depositing at 350 °C in rev-vdW-DF2. Only bare C atoms and chains become graphite, so any other fragments can jam the face, and delay that by over 100 K. At 375 to 400 °C in rev-vdW-DF2; 375 to 400 °C in optB88-vdW the cycles don't settle, but swing, and their mean is given. Such swings need the model's uniform layer, and may not be real. Up to 400 °C the film is etched as TiCl4 in only some functionals (350 to 400 °C in optB88-vdW; 300 to 400 °C in RPBE), so that may be their error. In rev-vdW-DF2 at 275 to 300 and 350 to 400 °C a dose converts or removes nearly all of the main solid in the one layer within reach, so with a deeper reach it might go on.", "r²SCAN+rVV10": 748.0}, {"member": "TiI4", "note": "None up to 923 K in rev-vdW-DF2, r²SCAN+rVV10, optB88-vdW and RPBE. TiI3 (which is assumed to be as volatile as TiBr3) leaves as fast as its vapour pressure in the model allows at 200 °C in r²SCAN+rVV10. That rate is an upper bound, and the pressure can be several powers of ten off, so any etching, onset or end of growth there is unsure."}]}, {"quantity": "the lowest temperature at which the precursor by itself goes on depositing its metal, or a carbide, nitride, oxide or phosphide of it, in K", "methods_and_checks": ["Our own mean-field simulations of thermal ALD on one face of the film, every 25 °C from 50 to 650 °C, with rate constants from plane-wave DFT: rev-vdW-DF2's structures and vibrations, and each functional's single points. Doses are 10 Pa of the precursor for 2 s and 100 Pa of each co-reactant for 10 s. optB88-vdW is close kin to rev-vdW-DF2, and RPBE has no dispersion, which can give a molecule a false barrier to landing. The model has only the film's own surface and buries free carbon only where a quantity says so, so it can miss the decomposition that ends a real window. It assumes that by-products never return, so that an uphill cycle can run, that a dose of Si or B limits itself, and that just one layer of a compound film can react in a cycle, and mixes freely. It also assumes that H and a co-reactant's own species don't crowd the precursor's, though in DFT's layers they do. Many windows rest on that, so a note gives rev-vdW-DF2's value with shared crowding where it differs. Each cycle has its own list of steps, whose choice can change a carbon-bearing precursor's growth hundreds of times, and decide whether there is any. A full layer can jam, since a step's products need their whole size in it, which can give a false lack of growth. Growth can be very sensitive to those sizes: making one residue 7% smaller cut one cycle's a hundredfold, and giving fragments that differ only in H their own sizes, in place of one, moved some onsets by over 200 K, in several functionals alike. Growth counts as the film's where it's near its composition, the precursor doesn't go on depositing with its residues, and no one foreign solid stays favoured, with over one atom a nm² of its foreign elements on the face, through all the doses (in unlimited growth, the precursor's) of the last cycle, or of most of the last ones where they swing. One usually is after some dose, so a real film may be impure. Growth doesn't count as self-limited where a longer dose of the precursor, or of a co-reactant with Al or Zn, was found to raise the deposit steeply, to several layers. All four functionals put every checked deposition from a halide, a carbonyl or RuO4 too far uphill, by about half of its enthalpy's mean size, so a lack of growth, or etching, may be false even where they agree. This model missed our pass mark against published processes (70% of each outcome right, and temperatures within 50 K, better than guessing their median and 75% in order). So did an earlier version, whose cases guided its changes. It ran at its own doses, on flat faces, and is fitted to no case, but wasn't built blind to any. Growth counted, self-limited or not, at any temperature that the paper tried, unless one foreign solid stayed favoured. The figures are rev-vdW-DF2's. Its new cases are too few for a pass. Of 6 processes that grew the metal, it grew it in 3, but all of those are just old cases with one more dose. In 6 that grew an oxide or a nitride, it grew no metal, but nothing else either. For 7 precursors, its temperatures of decomposition were a mean 219 K from the published ones (42% of the absolute temperature; +162 K with its sign), or 120 K (23%; +40 K) if their carbon can become graphite, against 85 K for guessing their median. Many of the published ones are only upper bounds, and one is disputed. On the old cases, which are no test of the changes, it grew the metal in 19 of the 24 that did (RPBE in 4, and rev-vdW-DF2 in 2 if every adsorbate crowds every other), and wrongly in 3 of the 11 that didn't. It was off by 78 K (16%; +58 K) in 18 lowest reported temperatures of growth, against 47 K for guessing, and by 267 K (50%; +255 K) in 8 of decomposition, or 126 K (24%; +37 K) with graphite, against 86 K. Temperatures outside 50 to 650 °C count as those ends, and without graphite 9 of the 15 precursors didn't decompose below 650 °C. Most of the processes that grew the metal burn the ligands of Ru, Rh or Ir, and none confirms the model's growth from a chloride, or of a silicide or an aluminide. The model also missed our pass mark on published processes for Co, Cu, Ni, Pt, W and four nitrides, with no silicide or aluminide among them. They were listed beforehand, but the model was then changed after runs on closely related cycles, and a few weren't calculated. In rev-vdW-DF2 it grew the metal in 13 of 15 that did (7 if every adsorbate crowds every other, and 4 in RPBE), though two of those were only a Cu precursor's own decomposition. The count stayed at 13 until more of nitrogen's steps were added, which made it 14, but that came after these results had been seen, so the gain is no test. It grew the metal in just 2 of 12 more that had been set aside as poorer tests. It grew a conducting nitride in 2 of 10 that did, and only from 450 °C. Of 28 that gave an oxide, another nitride or nothing, it wrongly grew the conductor in 11 (4 with that crowding), and nothing in 14. With O₂ or O₃ as the only co-reactant, all 12 processes of Co, Cu, Ni and W really gave oxides, but it gave the metal in 7. It was off by a mean 122 K (23% of the absolute temperature; +89 K with its sign) in 11 lowest reported temperatures of growth, most of all on the nitrides, against 79 K for guessing their median. In 11 temperatures of decomposition, many only bounds and none on Cu or Ni, it was off by 264 K (51%; +264 K), or 135 K (26%; +84 K) with graphite, against 66 K. Those figures count as 650 °C the 2 that didn't grow below that, and the 7 that didn't decompose (1 with graphite)."], "members": [{"member": "Ti(C6H6)2", "note": "No temperature can be given in rev-vdW-DF2, r²SCAN+rVV10, optB88-vdW and RPBE. The precursor's carbon has no sink in the model's main runs, so any that stays shuts the face, and limits the growth by assumption. A lack of deposition by the precursor alone, or a window's upper end, is therefore no sign that it's stable. In the other limit, if its carbon can also become graphite with no barrier, which may be too easy, the precursor alone first goes on depositing at 425 °C in rev-vdW-DF2. Only bare C atoms and chains become graphite, so any other fragments can jam the face, and delay that by over 100 K."}, {"member": "Ti(CH3)2Cp2", "note": "No temperature can be given in rev-vdW-DF2, r²SCAN+rVV10 and RPBE. With shared crowding, 723 K. Any metal from the precursor by itself grows at this compound face's rates, though it would soon cover the face, so such growth may be false. The precursor's carbon has no sink in the model's main runs, so any that stays shuts the face, and limits the growth by assumption. A lack of deposition by the precursor alone, or a window's upper end, is therefore no sign that it's stable. In the other limit, if its carbon can also become graphite with no barrier, which may be too easy, the precursor alone first goes on depositing at 325 °C in rev-vdW-DF2. Only bare C atoms and chains become graphite, so any other fragments can jam the face, and delay that by over 100 K.", "optB88-vdW": 873.0}, {"member": "Ti(N(CH3)2)3Cp", "note": "No temperature can be given in rev-vdW-DF2, r²SCAN+rVV10, optB88-vdW and RPBE. The precursor's carbon has no sink in the model's main runs, so any that stays shuts the face, and limits the growth by assumption. A lack of deposition by the precursor alone, or a window's upper end, is therefore no sign that it's stable. In the other limit, if its carbon can also become graphite with no barrier, which may be too easy, the precursor alone first goes on depositing at 400 °C in rev-vdW-DF2. Only bare C atoms and chains become graphite, so any other fragments can jam the face, and delay that by over 100 K."}, {"member": "Ti(N(CH3)2)4", "note": "No temperature can be given in RPBE. With shared crowding, 498 K. Any metal from the precursor by itself grows at this compound face's rates, though it would soon cover the face, so such growth may be false. The precursor's carbon has no sink in the model's main runs, so any that stays shuts the face, and limits the growth by assumption. A lack of deposition by the precursor alone, or a window's upper end, is therefore no sign that it's stable. In the other limit, if its carbon can also become graphite with no barrier, which may be too easy, the precursor alone first goes on depositing at 200 °C in rev-vdW-DF2. Only bare C atoms and chains become graphite, so any other fragments can jam the face, and delay that by over 100 K. Near or below the simulated amounts of N*, DFT's layers rebuild the face or react, so their saturation is unsure, and a real face may go on reacting.", "rev-vdW-DF2": 548.0, "r²SCAN+rVV10": 598.0, "optB88-vdW": 548.0}, {"member": "TiBr4", "note": "None up to 923 K in rev-vdW-DF2, r²SCAN+rVV10, optB88-vdW and RPBE."}, {"member": "TiCl4", "note": "None up to 923 K in rev-vdW-DF2, r²SCAN+rVV10, optB88-vdW and RPBE."}, {"member": "TiCpCl3", "note": "No temperature can be given in rev-vdW-DF2, r²SCAN+rVV10, optB88-vdW and RPBE. With shared crowding, 848 K. The precursor's carbon has no sink in the model's main runs, so any that stays shuts the face, and limits the growth by assumption. A lack of deposition by the precursor alone, or a window's upper end, is therefore no sign that it's stable. In the other limit, if its carbon can also become graphite with no barrier, which may be too easy, the precursor alone first goes on depositing at 350 °C in rev-vdW-DF2. Only bare C atoms and chains become graphite, so any other fragments can jam the face, and delay that by over 100 K."}, {"member": "TiI4", "note": "None up to 923 K in rev-vdW-DF2, r²SCAN+rVV10, optB88-vdW and RPBE."}]}, {"quantity": "the lowest temperature at which one dose of the precursor by itself leaves a C atom a nm² in broken ligands, in K", "methods_and_checks": ["Our own mean-field simulations of thermal ALD on one face of the film, every 25 °C from 50 to 650 °C, with rate constants from plane-wave DFT: rev-vdW-DF2's structures and vibrations, and each functional's single points. Doses are 10 Pa of the precursor for 2 s and 100 Pa of each co-reactant for 10 s. optB88-vdW is close kin to rev-vdW-DF2, and RPBE has no dispersion, which can give a molecule a false barrier to landing. The model has only the film's own surface and buries free carbon only where a quantity says so, so it can miss the decomposition that ends a real window. It assumes that by-products never return, so that an uphill cycle can run, that a dose of Si or B limits itself, and that just one layer of a compound film can react in a cycle, and mixes freely. It also assumes that H and a co-reactant's own species don't crowd the precursor's, though in DFT's layers they do. Many windows rest on that, so a note gives rev-vdW-DF2's value with shared crowding where it differs. Each cycle has its own list of steps, whose choice can change a carbon-bearing precursor's growth hundreds of times, and decide whether there is any. A full layer can jam, since a step's products need their whole size in it, which can give a false lack of growth. Growth can be very sensitive to those sizes: making one residue 7% smaller cut one cycle's a hundredfold, and giving fragments that differ only in H their own sizes, in place of one, moved some onsets by over 200 K, in several functionals alike. Growth counts as the film's where it's near its composition, the precursor doesn't go on depositing with its residues, and no one foreign solid stays favoured, with over one atom a nm² of its foreign elements on the face, through all the doses (in unlimited growth, the precursor's) of the last cycle, or of most of the last ones where they swing. One usually is after some dose, so a real film may be impure. Growth doesn't count as self-limited where a longer dose of the precursor, or of a co-reactant with Al or Zn, was found to raise the deposit steeply, to several layers. All four functionals put every checked deposition from a halide, a carbonyl or RuO4 too far uphill, by about half of its enthalpy's mean size, so a lack of growth, or etching, may be false even where they agree. This model missed our pass mark against published processes (70% of each outcome right, and temperatures within 50 K, better than guessing their median and 75% in order). So did an earlier version, whose cases guided its changes. It ran at its own doses, on flat faces, and is fitted to no case, but wasn't built blind to any. Growth counted, self-limited or not, at any temperature that the paper tried, unless one foreign solid stayed favoured. The figures are rev-vdW-DF2's. Its new cases are too few for a pass. Of 6 processes that grew the metal, it grew it in 3, but all of those are just old cases with one more dose. In 6 that grew an oxide or a nitride, it grew no metal, but nothing else either. For 7 precursors, its temperatures of decomposition were a mean 219 K from the published ones (42% of the absolute temperature; +162 K with its sign), or 120 K (23%; +40 K) if their carbon can become graphite, against 85 K for guessing their median. Many of the published ones are only upper bounds, and one is disputed. On the old cases, which are no test of the changes, it grew the metal in 19 of the 24 that did (RPBE in 4, and rev-vdW-DF2 in 2 if every adsorbate crowds every other), and wrongly in 3 of the 11 that didn't. It was off by 78 K (16%; +58 K) in 18 lowest reported temperatures of growth, against 47 K for guessing, and by 267 K (50%; +255 K) in 8 of decomposition, or 126 K (24%; +37 K) with graphite, against 86 K. Temperatures outside 50 to 650 °C count as those ends, and without graphite 9 of the 15 precursors didn't decompose below 650 °C. Most of the processes that grew the metal burn the ligands of Ru, Rh or Ir, and none confirms the model's growth from a chloride, or of a silicide or an aluminide. The model also missed our pass mark on published processes for Co, Cu, Ni, Pt, W and four nitrides, with no silicide or aluminide among them. They were listed beforehand, but the model was then changed after runs on closely related cycles, and a few weren't calculated. In rev-vdW-DF2 it grew the metal in 13 of 15 that did (7 if every adsorbate crowds every other, and 4 in RPBE), though two of those were only a Cu precursor's own decomposition. The count stayed at 13 until more of nitrogen's steps were added, which made it 14, but that came after these results had been seen, so the gain is no test. It grew the metal in just 2 of 12 more that had been set aside as poorer tests. It grew a conducting nitride in 2 of 10 that did, and only from 450 °C. Of 28 that gave an oxide, another nitride or nothing, it wrongly grew the conductor in 11 (4 with that crowding), and nothing in 14. With O₂ or O₃ as the only co-reactant, all 12 processes of Co, Cu, Ni and W really gave oxides, but it gave the metal in 7. It was off by a mean 122 K (23% of the absolute temperature; +89 K with its sign) in 11 lowest reported temperatures of growth, most of all on the nitrides, against 79 K for guessing their median. In 11 temperatures of decomposition, many only bounds and none on Cu or Ni, it was off by 264 K (51%; +264 K), or 135 K (26%; +84 K) with graphite, against 66 K. Those figures count as 650 °C the 2 that didn't grow below that, and the 7 that didn't decompose (1 with graphite)."], "members": [{"member": "Ti(C6H6)2", "note": "None up to 923 K in RPBE. Perhaps lower in rev-vdW-DF2, r²SCAN+rVV10 and optB88-vdW. The precursor's carbon has no sink in the model's main runs, so any that stays shuts the face, and limits the growth by assumption. A lack of deposition by the precursor alone, or a window's upper end, is therefore no sign that it's stable. In the other limit, if its carbon can also become graphite with no barrier, which may be too easy, the precursor alone first goes on depositing at 425 °C in rev-vdW-DF2. Only bare C atoms and chains become graphite, so any other fragments can jam the face, and delay that by over 100 K.", "rev-vdW-DF2": 323.0, "r²SCAN+rVV10": 323.0, "optB88-vdW": 323.0}, {"member": "Ti(CH3)2Cp2", "note": "None up to 923 K in RPBE. Perhaps lower in rev-vdW-DF2. With shared crowding, 373 K. Any metal from the precursor by itself grows at this compound face's rates, though it would soon cover the face, so such growth may be false. The precursor's carbon has no sink in the model's main runs, so any that stays shuts the face, and limits the growth by assumption. A lack of deposition by the precursor alone, or a window's upper end, is therefore no sign that it's stable. In the other limit, if its carbon can also become graphite with no barrier, which may be too easy, the precursor alone first goes on depositing at 325 °C in rev-vdW-DF2. Only bare C atoms and chains become graphite, so any other fragments can jam the face, and delay that by over 100 K.", "rev-vdW-DF2": 323.0, "r²SCAN+rVV10": 373.0, "optB88-vdW": 348.0}, {"member": "Ti(N(CH3)2)3Cp", "note": "None up to 923 K in RPBE. Perhaps lower in rev-vdW-DF2, r²SCAN+rVV10 and optB88-vdW. The precursor's carbon has no sink in the model's main runs, so any that stays shuts the face, and limits the growth by assumption. A lack of deposition by the precursor alone, or a window's upper end, is therefore no sign that it's stable. In the other limit, if its carbon can also become graphite with no barrier, which may be too easy, the precursor alone first goes on depositing at 400 °C in rev-vdW-DF2. Only bare C atoms and chains become graphite, so any other fragments can jam the face, and delay that by over 100 K.", "rev-vdW-DF2": 323.0, "r²SCAN+rVV10": 323.0, "optB88-vdW": 323.0}, {"member": "Ti(N(CH3)2)4", "note": "None up to 923 K in RPBE. Perhaps lower in rev-vdW-DF2 and optB88-vdW. With shared crowding, 398 K. Any metal from the precursor by itself grows at this compound face's rates, though it would soon cover the face, so such growth may be false. The precursor's carbon has no sink in the model's main runs, so any that stays shuts the face, and limits the growth by assumption. A lack of deposition by the precursor alone, or a window's upper end, is therefore no sign that it's stable. In the other limit, if its carbon can also become graphite with no barrier, which may be too easy, the precursor alone first goes on depositing at 200 °C in rev-vdW-DF2. Only bare C atoms and chains become graphite, so any other fragments can jam the face, and delay that by over 100 K. Near or below the simulated amounts of N*, DFT's layers rebuild the face or react, so their saturation is unsure, and a real face may go on reacting.", "rev-vdW-DF2": 323.0, "r²SCAN+rVV10": 398.0, "optB88-vdW": 323.0}, {"member": "TiCpCl3", "note": "With shared crowding, 448 K. The precursor's carbon has no sink in the model's main runs, so any that stays shuts the face, and limits the growth by assumption. A lack of deposition by the precursor alone, or a window's upper end, is therefore no sign that it's stable. In the other limit, if its carbon can also become graphite with no barrier, which may be too easy, the precursor alone first goes on depositing at 350 °C in rev-vdW-DF2. Only bare C atoms and chains become graphite, so any other fragments can jam the face, and delay that by over 100 K.", "rev-vdW-DF2": 473.0, "r²SCAN+rVV10": 448.0, "optB88-vdW": 473.0, "RPBE": 748.0}], "agreement": {"margin": 25.0, "all methods but RPBE": {"on_each_member's_sign": {"agree": 5, "disagree": 0}, "on_each_pair's_order": {"agree": 4, "disagree": 0, "too_close_to_tell": 6}}, "all methods": {"on_each_member's_sign": {"agree": 5, "disagree": 0}, "on_each_pair's_order": {"agree": 4, "disagree": 0, "too_close_to_tell": 6}}, "r²SCAN+rVV10 against rev-vdW-DF2": {"on_each_member's_sign": {"agree": 5, "disagree": 0}, "on_each_pair's_order": {"agree": 4, "disagree": 0, "too_close_to_tell": 6}, "mean_difference": 20.0, "mean_absolute_difference_as_percent_of_the_mean_size": 8.5, "mean_absolute_difference_in_changes_between_members_as_percent_of_their_mean_size": 83.3}, "optB88-vdW against rev-vdW-DF2": {"on_each_member's_sign": {"agree": 5, "disagree": 0}, "on_each_pair's_order": {"agree": 4, "disagree": 0, "too_close_to_tell": 6}, "mean_difference": 5.0, "mean_absolute_difference_as_percent_of_the_mean_size": 1.4, "mean_absolute_difference_in_changes_between_members_as_percent_of_their_mean_size": 16.7}}}, {"quantity": "the lowest temperature at which the precursor by itself goes on depositing if its carbon can also become graphite with no barrier, in K", "methods_and_checks": ["Our own mean-field simulations of thermal ALD on one face of the film, every 25 °C from 50 to 650 °C, with rate constants from plane-wave DFT: rev-vdW-DF2's structures and vibrations, and each functional's single points. Doses are 10 Pa of the precursor for 2 s and 100 Pa of each co-reactant for 10 s. optB88-vdW is close kin to rev-vdW-DF2, and RPBE has no dispersion, which can give a molecule a false barrier to landing. The model has only the film's own surface and buries free carbon only where a quantity says so, so it can miss the decomposition that ends a real window. It assumes that by-products never return, so that an uphill cycle can run, that a dose of Si or B limits itself, and that just one layer of a compound film can react in a cycle, and mixes freely. It also assumes that H and a co-reactant's own species don't crowd the precursor's, though in DFT's layers they do. Many windows rest on that, so a note gives rev-vdW-DF2's value with shared crowding where it differs. Each cycle has its own list of steps, whose choice can change a carbon-bearing precursor's growth hundreds of times, and decide whether there is any. A full layer can jam, since a step's products need their whole size in it, which can give a false lack of growth. Growth can be very sensitive to those sizes: making one residue 7% smaller cut one cycle's a hundredfold, and giving fragments that differ only in H their own sizes, in place of one, moved some onsets by over 200 K, in several functionals alike. Growth counts as the film's where it's near its composition, the precursor doesn't go on depositing with its residues, and no one foreign solid stays favoured, with over one atom a nm² of its foreign elements on the face, through all the doses (in unlimited growth, the precursor's) of the last cycle, or of most of the last ones where they swing. One usually is after some dose, so a real film may be impure. Growth doesn't count as self-limited where a longer dose of the precursor, or of a co-reactant with Al or Zn, was found to raise the deposit steeply, to several layers. All four functionals put every checked deposition from a halide, a carbonyl or RuO4 too far uphill, by about half of its enthalpy's mean size, so a lack of growth, or etching, may be false even where they agree. This model missed our pass mark against published processes (70% of each outcome right, and temperatures within 50 K, better than guessing their median and 75% in order). So did an earlier version, whose cases guided its changes. It ran at its own doses, on flat faces, and is fitted to no case, but wasn't built blind to any. Growth counted, self-limited or not, at any temperature that the paper tried, unless one foreign solid stayed favoured. The figures are rev-vdW-DF2's. Its new cases are too few for a pass. Of 6 processes that grew the metal, it grew it in 3, but all of those are just old cases with one more dose. In 6 that grew an oxide or a nitride, it grew no metal, but nothing else either. For 7 precursors, its temperatures of decomposition were a mean 219 K from the published ones (42% of the absolute temperature; +162 K with its sign), or 120 K (23%; +40 K) if their carbon can become graphite, against 85 K for guessing their median. Many of the published ones are only upper bounds, and one is disputed. On the old cases, which are no test of the changes, it grew the metal in 19 of the 24 that did (RPBE in 4, and rev-vdW-DF2 in 2 if every adsorbate crowds every other), and wrongly in 3 of the 11 that didn't. It was off by 78 K (16%; +58 K) in 18 lowest reported temperatures of growth, against 47 K for guessing, and by 267 K (50%; +255 K) in 8 of decomposition, or 126 K (24%; +37 K) with graphite, against 86 K. Temperatures outside 50 to 650 °C count as those ends, and without graphite 9 of the 15 precursors didn't decompose below 650 °C. Most of the processes that grew the metal burn the ligands of Ru, Rh or Ir, and none confirms the model's growth from a chloride, or of a silicide or an aluminide. The model also missed our pass mark on published processes for Co, Cu, Ni, Pt, W and four nitrides, with no silicide or aluminide among them. They were listed beforehand, but the model was then changed after runs on closely related cycles, and a few weren't calculated. In rev-vdW-DF2 it grew the metal in 13 of 15 that did (7 if every adsorbate crowds every other, and 4 in RPBE), though two of those were only a Cu precursor's own decomposition. The count stayed at 13 until more of nitrogen's steps were added, which made it 14, but that came after these results had been seen, so the gain is no test. It grew the metal in just 2 of 12 more that had been set aside as poorer tests. It grew a conducting nitride in 2 of 10 that did, and only from 450 °C. Of 28 that gave an oxide, another nitride or nothing, it wrongly grew the conductor in 11 (4 with that crowding), and nothing in 14. With O₂ or O₃ as the only co-reactant, all 12 processes of Co, Cu, Ni and W really gave oxides, but it gave the metal in 7. It was off by a mean 122 K (23% of the absolute temperature; +89 K with its sign) in 11 lowest reported temperatures of growth, most of all on the nitrides, against 79 K for guessing their median. In 11 temperatures of decomposition, many only bounds and none on Cu or Ni, it was off by 264 K (51%; +264 K), or 135 K (26%; +84 K) with graphite, against 66 K. Those figures count as 650 °C the 2 that didn't grow below that, and the 7 that didn't decompose (1 with graphite)."], "members": [{"member": "Ti(C6H6)2", "note": "No temperature can be given in RPBE. The precursor's carbon has no sink in the model's main runs, so any that stays shuts the face, and limits the growth by assumption. A lack of deposition by the precursor alone, or a window's upper end, is therefore no sign that it's stable. In the other limit, if its carbon can also become graphite with no barrier, which may be too easy, the precursor alone first goes on depositing at 425 °C in rev-vdW-DF2. Only bare C atoms and chains become graphite, so any other fragments can jam the face, and delay that by over 100 K.", "rev-vdW-DF2": 698.0, "r²SCAN+rVV10": 698.0, "optB88-vdW": 648.0}, {"member": "Ti(CH3)2Cp2", "note": "No temperature can be given in RPBE. Any metal from the precursor by itself grows at this compound face's rates, though it would soon cover the face, so such growth may be false. The precursor's carbon has no sink in the model's main runs, so any that stays shuts the face, and limits the growth by assumption. A lack of deposition by the precursor alone, or a window's upper end, is therefore no sign that it's stable. In the other limit, if its carbon can also become graphite with no barrier, which may be too easy, the precursor alone first goes on depositing at 325 °C in rev-vdW-DF2. Only bare C atoms and chains become graphite, so any other fragments can jam the face, and delay that by over 100 K.", "rev-vdW-DF2": 598.0, "r²SCAN+rVV10": 623.0, "optB88-vdW": 598.0}, {"member": "Ti(N(CH3)2)3Cp", "note": "No temperature can be given in RPBE. With shared crowding, 648 K. The precursor's carbon has no sink in the model's main runs, so any that stays shuts the face, and limits the growth by assumption. A lack of deposition by the precursor alone, or a window's upper end, is therefore no sign that it's stable. In the other limit, if its carbon can also become graphite with no barrier, which may be too easy, the precursor alone first goes on depositing at 400 °C in rev-vdW-DF2. Only bare C atoms and chains become graphite, so any other fragments can jam the face, and delay that by over 100 K.", "rev-vdW-DF2": 673.0, "r²SCAN+rVV10": 873.0, "optB88-vdW": 548.0}, {"member": "Ti(N(CH3)2)4", "note": "No temperature can be given in RPBE. With shared crowding, 498 K. Any metal from the precursor by itself grows at this compound face's rates, though it would soon cover the face, so such growth may be false. The precursor's carbon has no sink in the model's main runs, so any that stays shuts the face, and limits the growth by assumption. A lack of deposition by the precursor alone, or a window's upper end, is therefore no sign that it's stable. In the other limit, if its carbon can also become graphite with no barrier, which may be too easy, the precursor alone first goes on depositing at 200 °C in rev-vdW-DF2. Only bare C atoms and chains become graphite, so any other fragments can jam the face, and delay that by over 100 K. Near or below the simulated amounts of N*, DFT's layers rebuild the face or react, so their saturation is unsure, and a real face may go on reacting.", "rev-vdW-DF2": 473.0, "r²SCAN+rVV10": 523.0, "optB88-vdW": 498.0}, {"member": "TiCpCl3", "note": "The precursor's carbon has no sink in the model's main runs, so any that stays shuts the face, and limits the growth by assumption. A lack of deposition by the precursor alone, or a window's upper end, is therefore no sign that it's stable. In the other limit, if its carbon can also become graphite with no barrier, which may be too easy, the precursor alone first goes on depositing at 350 °C in rev-vdW-DF2. Only bare C atoms and chains become graphite, so any other fragments can jam the face, and delay that by over 100 K.", "rev-vdW-DF2": 623.0, "r²SCAN+rVV10": 648.0, "optB88-vdW": 623.0, "RPBE": 773.0}], "agreement": {"margin": 25.0, "all methods but RPBE": {"on_each_member's_sign": {"agree": 5, "disagree": 0}, "on_each_pair's_order": {"agree": 5, "disagree": 3, "too_close_to_tell": 2}}, "all methods": {"on_each_member's_sign": {"agree": 5, "disagree": 0}, "on_each_pair's_order": {"agree": 5, "disagree": 3, "too_close_to_tell": 2}}, "r²SCAN+rVV10 against rev-vdW-DF2": {"on_each_member's_sign": {"agree": 5, "disagree": 0}, "on_each_pair's_order": {"agree": 8, "disagree": 0, "too_close_to_tell": 2}, "mean_difference": 60.0, "mean_absolute_difference_as_percent_of_the_mean_size": 9.8, "mean_absolute_difference_in_changes_between_members_as_percent_of_their_mean_size": 81.0}, "optB88-vdW against rev-vdW-DF2": {"on_each_member's_sign": {"agree": 5, "disagree": 0}, "on_each_pair's_order": {"agree": 5, "disagree": 2, "too_close_to_tell": 3}, "mean_difference": -30.0, "mean_absolute_difference_as_percent_of_the_mean_size": 6.5, "mean_absolute_difference_in_changes_between_members_as_percent_of_their_mean_size": 66.7}}}, {"quantity": "the width of the film's window of self-limited growth up to 400 °C, in K (25 for each temperature in it)", "methods_and_checks": ["Our own mean-field simulations of thermal ALD on one face of the film, every 25 °C from 50 to 650 °C, with rate constants from plane-wave DFT: rev-vdW-DF2's structures and vibrations, and each functional's single points. Doses are 10 Pa of the precursor for 2 s and 100 Pa of each co-reactant for 10 s. optB88-vdW is close kin to rev-vdW-DF2, and RPBE has no dispersion, which can give a molecule a false barrier to landing. The model has only the film's own surface and buries free carbon only where a quantity says so, so it can miss the decomposition that ends a real window. It assumes that by-products never return, so that an uphill cycle can run, that a dose of Si or B limits itself, and that just one layer of a compound film can react in a cycle, and mixes freely. It also assumes that H and a co-reactant's own species don't crowd the precursor's, though in DFT's layers they do. Many windows rest on that, so a note gives rev-vdW-DF2's value with shared crowding where it differs. Each cycle has its own list of steps, whose choice can change a carbon-bearing precursor's growth hundreds of times, and decide whether there is any. A full layer can jam, since a step's products need their whole size in it, which can give a false lack of growth. Growth can be very sensitive to those sizes: making one residue 7% smaller cut one cycle's a hundredfold, and giving fragments that differ only in H their own sizes, in place of one, moved some onsets by over 200 K, in several functionals alike. Growth counts as the film's where it's near its composition, the precursor doesn't go on depositing with its residues, and no one foreign solid stays favoured, with over one atom a nm² of its foreign elements on the face, through all the doses (in unlimited growth, the precursor's) of the last cycle, or of most of the last ones where they swing. One usually is after some dose, so a real film may be impure. Growth doesn't count as self-limited where a longer dose of the precursor, or of a co-reactant with Al or Zn, was found to raise the deposit steeply, to several layers. All four functionals put every checked deposition from a halide, a carbonyl or RuO4 too far uphill, by about half of its enthalpy's mean size, so a lack of growth, or etching, may be false even where they agree. This model missed our pass mark against published processes (70% of each outcome right, and temperatures within 50 K, better than guessing their median and 75% in order). So did an earlier version, whose cases guided its changes. It ran at its own doses, on flat faces, and is fitted to no case, but wasn't built blind to any. Growth counted, self-limited or not, at any temperature that the paper tried, unless one foreign solid stayed favoured. The figures are rev-vdW-DF2's. Its new cases are too few for a pass. Of 6 processes that grew the metal, it grew it in 3, but all of those are just old cases with one more dose. In 6 that grew an oxide or a nitride, it grew no metal, but nothing else either. For 7 precursors, its temperatures of decomposition were a mean 219 K from the published ones (42% of the absolute temperature; +162 K with its sign), or 120 K (23%; +40 K) if their carbon can become graphite, against 85 K for guessing their median. Many of the published ones are only upper bounds, and one is disputed. On the old cases, which are no test of the changes, it grew the metal in 19 of the 24 that did (RPBE in 4, and rev-vdW-DF2 in 2 if every adsorbate crowds every other), and wrongly in 3 of the 11 that didn't. It was off by 78 K (16%; +58 K) in 18 lowest reported temperatures of growth, against 47 K for guessing, and by 267 K (50%; +255 K) in 8 of decomposition, or 126 K (24%; +37 K) with graphite, against 86 K. Temperatures outside 50 to 650 °C count as those ends, and without graphite 9 of the 15 precursors didn't decompose below 650 °C. Most of the processes that grew the metal burn the ligands of Ru, Rh or Ir, and none confirms the model's growth from a chloride, or of a silicide or an aluminide. The model also missed our pass mark on published processes for Co, Cu, Ni, Pt, W and four nitrides, with no silicide or aluminide among them. They were listed beforehand, but the model was then changed after runs on closely related cycles, and a few weren't calculated. In rev-vdW-DF2 it grew the metal in 13 of 15 that did (7 if every adsorbate crowds every other, and 4 in RPBE), though two of those were only a Cu precursor's own decomposition. The count stayed at 13 until more of nitrogen's steps were added, which made it 14, but that came after these results had been seen, so the gain is no test. It grew the metal in just 2 of 12 more that had been set aside as poorer tests. It grew a conducting nitride in 2 of 10 that did, and only from 450 °C. Of 28 that gave an oxide, another nitride or nothing, it wrongly grew the conductor in 11 (4 with that crowding), and nothing in 14. With O₂ or O₃ as the only co-reactant, all 12 processes of Co, Cu, Ni and W really gave oxides, but it gave the metal in 7. It was off by a mean 122 K (23% of the absolute temperature; +89 K with its sign) in 11 lowest reported temperatures of growth, most of all on the nitrides, against 79 K for guessing their median. In 11 temperatures of decomposition, many only bounds and none on Cu or Ni, it was off by 264 K (51%; +264 K), or 135 K (26%; +84 K) with graphite, against 66 K. Those figures count as 650 °C the 2 that didn't grow below that, and the 7 that didn't decompose (1 with graphite)."], "members": [{"member": "Ti(C6H6)2", "note": "The precursor's carbon has no sink in the model's main runs, so any that stays shuts the face, and limits the growth by assumption. A lack of deposition by the precursor alone, or a window's upper end, is therefore no sign that it's stable. In the other limit, if its carbon can also become graphite with no barrier, which may be too easy, the precursor alone first goes on depositing at 425 °C in rev-vdW-DF2. Only bare C atoms and chains become graphite, so any other fragments can jam the face, and delay that by over 100 K. Up to 400 °C the film is etched as TiCl4 in only some functionals (300 to 400 °C in rev-vdW-DF2; 275 to 400 °C in optB88-vdW; 350 to 400 °C in RPBE), so that may be their error.", "rev-vdW-DF2": 0.0, "r²SCAN+rVV10": 0.0, "optB88-vdW": 0.0, "RPBE": 0.0}, {"member": "Ti(CH3)2Cp2", "note": "Any metal from the precursor by itself grows at this compound face's rates, though it would soon cover the face, so such growth may be false. The precursor's carbon has no sink in the model's main runs, so any that stays shuts the face, and limits the growth by assumption. A lack of deposition by the precursor alone, or a window's upper end, is therefore no sign that it's stable. In the other limit, if its carbon can also become graphite with no barrier, which may be too easy, the precursor alone first goes on depositing at 325 °C in rev-vdW-DF2. Only bare C atoms and chains become graphite, so any other fragments can jam the face, and delay that by over 100 K. At 375 to 400 °C in rev-vdW-DF2; 375 to 400 °C in r²SCAN+rVV10 the cycles don't settle, but swing, and their mean is given. Such swings need the model's uniform layer, and may not be real. Up to 400 °C the film is etched as TiCl4 in only some functionals (300 to 400 °C in rev-vdW-DF2; 275 to 400 °C in optB88-vdW; 350 to 400 °C in RPBE), so that may be their error.", "rev-vdW-DF2": 0.0, "r²SCAN+rVV10": 0.0, "optB88-vdW": 0.0, "RPBE": 0.0}, {"member": "Ti(N(CH3)2)3Cp", "note": "The precursor's carbon has no sink in the model's main runs, so any that stays shuts the face, and limits the growth by assumption. A lack of deposition by the precursor alone, or a window's upper end, is therefore no sign that it's stable. In the other limit, if its carbon can also become graphite with no barrier, which may be too easy, the precursor alone first goes on depositing at 400 °C in rev-vdW-DF2. Only bare C atoms and chains become graphite, so any other fragments can jam the face, and delay that by over 100 K. Up to 400 °C the film is etched as TiCl4 in only some functionals (300 to 400 °C in rev-vdW-DF2; 275 to 400 °C in optB88-vdW; 350 to 400 °C in RPBE), so that may be their error.", "rev-vdW-DF2": 0.0, "r²SCAN+rVV10": 0.0, "optB88-vdW": 0.0, "RPBE": 0.0}, {"member": "Ti(N(CH3)2)4", "note": "Any metal from the precursor by itself grows at this compound face's rates, though it would soon cover the face, so such growth may be false. The precursor's carbon has no sink in the model's main runs, so any that stays shuts the face, and limits the growth by assumption. A lack of deposition by the precursor alone, or a window's upper end, is therefore no sign that it's stable. In the other limit, if its carbon can also become graphite with no barrier, which may be too easy, the precursor alone first goes on depositing at 200 °C in rev-vdW-DF2. Only bare C atoms and chains become graphite, so any other fragments can jam the face, and delay that by over 100 K. Up to 400 °C the film is etched as TiCl4 in only some functionals (400 °C in rev-vdW-DF2; 325 to 400 °C in optB88-vdW; 350 to 400 °C in RPBE), so that may be their error. Near or below the simulated amounts of N*, DFT's layers rebuild the face or react, so their saturation is unsure, and a real face may go on reacting.", "rev-vdW-DF2": 0.0, "r²SCAN+rVV10": 0.0, "optB88-vdW": 0.0, "RPBE": 0.0}, {"member": "TiBr4", "rev-vdW-DF2": 0.0, "r²SCAN+rVV10": 0.0, "optB88-vdW": 0.0, "RPBE": 0.0}, {"member": "TiCl4", "note": "Up to 400 °C the film is etched as TiCl3 in only some functionals (350 to 400 °C in RPBE), so that may be their error. In rev-vdW-DF2 at 250 to 400 °C a dose converts or removes nearly all of the main solid in the one layer within reach, so with a deeper reach it might go on.", "rev-vdW-DF2": 0.0, "r²SCAN+rVV10": 0.0, "optB88-vdW": 0.0, "RPBE": 0.0}, {"member": "TiCpCl3", "note": "The precursor's carbon has no sink in the model's main runs, so any that stays shuts the face, and limits the growth by assumption. A lack of deposition by the precursor alone, or a window's upper end, is therefore no sign that it's stable. In the other limit, if its carbon can also become graphite with no barrier, which may be too easy, the precursor alone first goes on depositing at 350 °C in rev-vdW-DF2. Only bare C atoms and chains become graphite, so any other fragments can jam the face, and delay that by over 100 K. At 375 to 400 °C in rev-vdW-DF2; 375 to 400 °C in optB88-vdW the cycles don't settle, but swing, and their mean is given. Such swings need the model's uniform layer, and may not be real. Up to 400 °C the film is etched as TiCl4 in only some functionals (350 to 400 °C in optB88-vdW; 300 to 400 °C in RPBE), so that may be their error. In rev-vdW-DF2 at 275 to 300 and 350 to 400 °C a dose converts or removes nearly all of the main solid in the one layer within reach, so with a deeper reach it might go on.", "rev-vdW-DF2": 0.0, "r²SCAN+rVV10": 0.0, "optB88-vdW": 0.0, "RPBE": 0.0}, {"member": "TiI4", "note": "TiI3 (which is assumed to be as volatile as TiBr3) leaves as fast as its vapour pressure in the model allows at 200 °C in r²SCAN+rVV10. That rate is an upper bound, and the pressure can be several powers of ten off, so any etching, onset or end of growth there is unsure.", "rev-vdW-DF2": 0.0, "r²SCAN+rVV10": 0.0, "optB88-vdW": 0.0, "RPBE": 0.0}], "agreement": {"margin": 25.0, "all methods but RPBE": {"on_each_member's_sign": {"agree": 0, "disagree": 0, "too_close_to_tell": 8}, "on_each_pair's_order": {"agree": 0, "disagree": 0, "too_close_to_tell": 28}}, "all methods": {"on_each_member's_sign": {"agree": 0, "disagree": 0, "too_close_to_tell": 8}, "on_each_pair's_order": {"agree": 0, "disagree": 0, "too_close_to_tell": 28}}, "r²SCAN+rVV10 against rev-vdW-DF2": {"on_each_member's_sign": {"agree": 0, "disagree": 0, "too_close_to_tell": 8}, "on_each_pair's_order": {"agree": 0, "disagree": 0, "too_close_to_tell": 28}, "mean_difference": 0.0, "mean_absolute_difference_as_percent_of_the_mean_size": null, "mean_absolute_difference_in_changes_between_members_as_percent_of_their_mean_size": null}, "optB88-vdW against rev-vdW-DF2": {"on_each_member's_sign": {"agree": 0, "disagree": 0, "too_close_to_tell": 8}, "on_each_pair's_order": {"agree": 0, "disagree": 0, "too_close_to_tell": 28}, "mean_difference": 0.0, "mean_absolute_difference_as_percent_of_the_mean_size": null, "mean_absolute_difference_in_changes_between_members_as_percent_of_their_mean_size": null}, "RPBE against rev-vdW-DF2": {"on_each_member's_sign": {"agree": 0, "disagree": 0, "too_close_to_tell": 8}, "on_each_pair's_order": {"agree": 0, "disagree": 0, "too_close_to_tell": 28}, "mean_difference": 0.0, "mean_absolute_difference_as_percent_of_the_mean_size": null, "mean_absolute_difference_in_changes_between_members_as_percent_of_their_mean_size": null}}}]}